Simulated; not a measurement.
{"film": "amorphous Sn–Zn oxide (Sn:Zn = 1:1)", "defect": "an oxygen vacancy", "series": "Oxygen vacancies in amorphous Sn–Zn oxide (Sn:Zn = 1:1), from site to site", "method": "Plane-wave PAW DFT in our DFT code, at the one k-point (¼, ¼, ¼) and at the film's own fixed lattice. r²SCAN found the structures, with the middle of a smooth cutoff at 330 eV in the searches and then at 540 eV. HSE06, DD-PBE0 and HISS are single points at those structures, at 510 eV. DD-PBE0 has 1/ε∞ = 0.263 of exact exchange, by the film's calculated ε∞, and HISS is a double range-separated hybrid. An even number of electrons was relaxed without spin, and then tested for a lower magnetic state in r²SCAN, but in the hybrids only at saddles with a narrow gap. \"HSE06, relaxed\" is no single point, but has each structure converged again in HSE06. At each charge DFT relaxed starting structures about the site, and for a full shell that stayed there a learned potential proposed more. The lowest form at the site was taken, which needn't be the lowest in the cell. Where hops were searched, it then settled, step by step, into any lower minimum that it reaches with its electrons kept, either over less than 0.2 eV or, if that minimum is no hop away, by a way no higher than its lowest hop. Values are for the settled form unless they say otherwise. A vacancy lies at that O site of the perfect film which is left over when all O are matched to those by the least movement, so it can move while trapped electrons stay on some of the same metals. An ionised one often settles at another site, and its main level then includes that move. Annealing, which wasn't done, would let an ionised one find lower sites and the glass close up further about it, and so raise its levels. Where no other start held two electrons, some moved metals or an O by 1 to 3 Å to make room for them, and how fast such a form arises is unknown. A hop moves an O or H by over 1.5 Å to another site, or changes what an H is bonded to. It keeps any trapped electrons at every minimum and saddle on its way, and in r²SCAN has a barrier back of at least 0.15 eV. Its barrier is r²SCAN's highest saddle over the start, with no zero-point energy or correction for images. Where it has several, those within 0.1 eV of that one were tested too, and some lower ones, as where its prefactor is large. Its rate adds the waiting time over any of them that lengthens the wait by a quarter or more in some method. An untested one may still be the slowest. A rate is along that one way, and counts no time in any minimum but the start. A hop's end may fall further. A single hop may be undone, so these aren't the activation energies of diffusion. Climbing-image nudged elastic bands (NEBs) ran towards the likeliest neighbouring minima. A saddle was sought at each hump, and any that converged was relaxed down both sides, until saddles, or NEBs with no hump, joined the two ends, or a few rounds had run. The lowest hops found are given, with each sort of end in turn. Rates are from harmonic transition-state theory with quantum modes and no thermal expansion, times Skodje and Truhlar's tunnelling factor for a parabolic barrier. A prefactor is one saddle's rate divided by exp(−barrier/kT), so it includes the zero-point energy, which the barrier leaves out. Every method's rate has r²SCAN's prefactor, in which any other mode within 15 cm⁻¹ of zero counts as 15. The modes are the whole cell's, at the lower cutoff. Structures and charges are r²SCAN's. A metal counts as bonded to O and to H within 2.6 and 2.35 Å for Sn and 2.5 and 2.25 Å for Zn. A bond to O is broken or made if it passes that by 0.15 Å on both sides. Coordinates are in Å from the O, the vacant site, the H or the middle of two H.", "film's_making": "The film is modelled by 6 cubic and periodic cells of 155 atoms, with no surface and no hydrogen of their own. They're fully oxidised (Sn at +4, Zn at +2), so no cation dopes them, and they have no carriers. A learned potential cooled each from a melt, at 30 K/ps from 1,900 to 700 K, at no pressure. Its cations began mixed at random, and cells so small can't show whether they would separate. r²SCAN relaxed the cells to zero pressure, though a cube keeps a shear stress, mostly of 1 to 2 GPa, and aged them: it put a vacancy (neutral, and +2) or a proton at each O, or a hydride beside each metal atom, relaxed, undid that and relaxed again, and kept forms that were over 0.04 eV lower with no O–O or metal–metal bond. A wider search can still find lower ones. A sputtered or ALD film isn't made so, and its structure may differ.", "known_errors": "A random sample of defects was repeated, across some tens of amorphous oxides of In or Sn with various other cations. At the same structures, 55 r²SCAN barriers differed in VASP by 0.04 eV (root mean square; 5% of their mean). Against the RPA at the same structures, 227 barriers differed by 14% of their mean in r²SCAN, 8% in HSE06, 7% in DD-PBE0 and 18% in HISS (root mean squares). On average r²SCAN's were 7% lower, and HISS's 7% higher. The following tests are of the same methods in amorphous In–Ga–Zn oxides, and not in this film. At 34 sites r²SCAN's search was repeated with twice the effort and another seed. Of their 50 lowest barriers, 37 stayed within 0.05 eV. The rest moved by a median of 24%, and three several-fold, mostly as the defect began in another form. At the full cutoff and with opposite finite differences, 12 hops' r²SCAN prefactors moved by 0.08 of a decade (root mean square; 20%), but the harmonic approximation itself wasn't tested. Converged again in cells eight times as large, in r²SCAN at the lower cutoff, 61 barriers moved by 0.10 eV (root mean square; 12% of their mean), and most where the defect rearranges the film widely. Nine more had saddles whose filled level lay over r²SCAN's conduction edge or within 0.3 eV of it, and at least four of those ionised. Even with their electrons kept at the defect, the nine fell by 25% on average (17% in HSE06 at those structures), and two by over 75%. ", "lab_check": "Nothing that this method gives for defects in this film has been checked against measurements. Against six measured amorphous oxides with Sn or Mg, HSE06's gaps were on average 31% too narrow, and HISS's and DD-PBE0's 12 and 15% off (root mean squares). What follows is of the same method in oxides of In, Ga and Zn alone. We found no measured barrier or rate that is known to be this defect's, so these values are unchecked. Models of films' anneals and transistors' drift that were built on like calculations have missed their tests against measurements.", "cell": {"atoms": "Sn31 Zn31 O93", "side_Å": 12.5, "film's_density_g/cm³": 6.2}, "site": "cell 1, site 83 (Sn2Zn), an O that was chosen at random, apart from its cell's others", "charges": [{"charge": "+2", "start": {"vacant_O_site_in_the_perfect_film,_which_isn't_the_chosen_one": {"its_metals_(and_how_many_O_each_has)": "Sn at 1.94 Å (5 O), Zn at 1.96 Å (5 O), Zn at 1.97 Å (4 O)", "Bader_charge_e": -1.26, "electron's_potential_energy_over_the_mean_at_O_eV": 0.33}}, "search": "22 relaxations at neighbouring places, 49 NEBs and 52 saddles", "hops": [{"hop": "the vacancy moves", "saddles_on_the_way": 1, "film's_change": {"furthest_move": "O by 1.76 Å", "move_over_0.5_Å": "3 O and 3 Zn", "bonds_broken": "1 Sn–O and 2 Zn–O", "bonds_made": "2 Zn–O"}, "saddle": {"its_unstable_mode_moves_most": "O", "moving_O's_metals": "Sn at 1.98 Å (5 O), Zn at 2.07 Å (5 O), Sn at 2.34 Å (6 O)", "atoms_within_3.5_Å_of_the_moving_O_xyz": "O 0.00 0.00 0.00; Sn 0.30 -0.10 1.95; Zn -0.90 -1.09 -1.52; Sn 2.11 -0.73 -0.70; Zn 0.34 2.42 -0.58; O 2.24 -0.39 1.28; O 1.95 1.27 -1.32; O 0.98 -1.00 -2.35; O -2.46 -1.68 -0.49; O -1.59 0.07 2.78; O -1.25 0.19 -3.01; O -1.55 2.82 -0.65; Sn 0.75 0.80 -3.18; O 0.21 -1.89 2.82", "imaginary_wavenumber_cm⁻¹": 71}, "end": {"metals_about_the_emptied_site": "Sn2Zn"}, "end_over_the_start_eV": {"r²SCAN": 0.26, "HSE06": 0.21, "DD-PBE0": 0.21, "HISS": 0.18, "HSE06, relaxed": 0.24}, "barrier_eV": {"r²SCAN": 0.41, "HSE06": 0.38, "DD-PBE0": 0.38, "HISS": 0.38, "HSE06, relaxed": 0.41}, "barrier's_range_across_methods": {"eV": 0.03, "percent_of_their_mean": 8}, "zero-point_change_eV": 0.0, "rates": {"100 °C": {"prefactor_THz": 2.8, "log10_of_the_rate_per_second": {"r²SCAN": 6.9, "HSE06": 7.3, "DD-PBE0": 7.3, "HISS": 7.3, "HSE06, relaxed": 7.0}, "range_in_decades": 0.4}, "250 °C": {"prefactor_THz": 3.0, "log10_of_the_rate_per_second": {"r²SCAN": 8.5, "HSE06": 8.8, "DD-PBE0": 8.8, "HISS": 8.8, "HSE06, relaxed": 8.6}, "range_in_decades": 0.3}, "400 °C": {"prefactor_THz": 3.1, "log10_of_the_rate_per_second": {"r²SCAN": 9.4, "HSE06": 9.6, "DD-PBE0": 9.6, "HISS": 9.7, "HSE06, relaxed": 9.4}, "range_in_decades": 0.2}}}, {"hop": "the vacancy moves", "saddles_on_the_way": 1, "film's_change": {"furthest_move": "O by 2.47 Å", "move_over_0.5_Å": "1 O and 1 Zn", "bonds_broken": "5 Zn–O", "bonds_made": "1 Zn–O"}, "saddle": {"its_unstable_mode_moves_most": "O", "moving_O's_metals": "Zn at 1.84 Å (4 O), Sn at 1.92 Å (5 O), Zn at 2.43 Å (5 O)", "atoms_within_3.5_Å_of_the_moving_O_xyz": "O 0.00 0.00 0.00; Zn 1.32 1.28 0.16; Sn 0.06 -1.85 -0.51; Zn -1.15 -0.41 2.11; O -1.73 -1.73 0.63; O -1.08 1.52 2.28; O 0.41 2.99 0.23; Zn 0.36 1.09 -2.85; O 2.05 -1.99 -1.18; O 3.07 0.43 0.27; O 1.64 2.07 -1.93; O 0.45 -3.40 0.69", "imaginary_wavenumber_cm⁻¹": 138}, "end": {"metals_about_the_emptied_site": "SnZn3"}, "end_over_the_start_eV": {"r²SCAN": -0.09, "HSE06": -0.2, "DD-PBE0": -0.21, "HISS": -0.32, "HSE06, relaxed": -0.17}, "barrier_eV": {"r²SCAN": 0.57, "HSE06": 0.46, "DD-PBE0": 0.45, "HISS": 0.33, "HSE06, relaxed": 0.48}, "barrier's_range_across_methods": {"eV": 0.24, "percent_of_their_mean": 52}, "zero-point_change_eV": 0.05, "rates": {"100 °C": {"prefactor_THz": 0.44, "log10_of_the_rate_per_second": {"r²SCAN": 3.9, "HSE06": 5.5, "DD-PBE0": 5.6, "HISS": 7.1, "HSE06, relaxed": 5.1}, "range_in_decades": 3.2}, "250 °C": {"prefactor_THz": 0.6, "log10_of_the_rate_per_second": {"r²SCAN": 6.3, "HSE06": 7.4, "DD-PBE0": 7.5, "HISS": 8.6, "HSE06, relaxed": 7.1}, "range_in_decades": 2.3}, "400 °C": {"prefactor_THz": 0.69, "log10_of_the_rate_per_second": {"r²SCAN": 7.5, "HSE06": 8.4, "DD-PBE0": 8.5, "HISS": 9.3, "HSE06, relaxed": 8.2}, "range_in_decades": 1.8}}}, {"hop": "the vacancy moves", "saddles_on_the_way": 3, "at_the_highest": "a rearrangement on the way", "film's_change": {"furthest_move": "Zn by 1.76 Å", "move_over_0.5_Å": "8 Zn and 6 O", "bonds_broken": "2 Sn–O and 9 Zn–O", "bonds_made": "1 Sn–O and 7 Zn–O"}, "saddle": {"its_unstable_mode_moves_most": "Zn", "moving_O's_metals": "Sn at 2.03 Å (6 O), Sn at 2.12 Å (6 O)", "atoms_within_3.5_Å_of_the_moving_O_xyz": "O 0.00 0.00 0.00; Sn -1.70 0.25 1.09; Sn 1.25 1.30 -1.11; Zn -0.15 -1.08 -2.31; Zn 0.95 -1.62 1.90; O 1.52 -0.41 -2.20; O -1.03 -1.23 2.32; O 1.34 2.50 0.56; O -2.17 2.02 0.19; Zn 2.45 1.22 1.48; O 3.12 0.58 -0.34; O -3.15 -0.68 -0.04; O -0.02 1.99 -2.56; Zn 2.91 -1.32 -1.11; O 1.18 1.04 3.00; O 2.57 -2.21 0.64", "imaginary_wavenumber_cm⁻¹": 88}, "end": {"metals_about_the_emptied_site": "SnZn3"}, "end_over_the_start_eV": {"r²SCAN": 0.25, "HSE06": 0.22, "DD-PBE0": 0.23, "HISS": 0.26}, "barrier_eV": {"r²SCAN": 0.59, "HSE06": 0.63, "DD-PBE0": 0.64, "HISS": 0.65, "HSE06, relaxed": 0.65}, "barrier's_range_across_methods": {"eV": 0.06, "percent_of_their_mean": 10}, "zero-point_change_eV": 0.0, "other_saddles_that_slow_it": [{"over_r²SCAN's_highest_eV": {"r²SCAN": -0.04, "HSE06": -0.1, "DD-PBE0": -0.1, "HISS": -0.08}, "imaginary_wavenumber_cm⁻¹": 44, "zero-point_change_eV": 0.01, "prefactor_THz": {"100 °C": 1.2, "250 °C": 1.3, "400 °C": 1.3}}, {"over_r²SCAN's_highest_eV": {"r²SCAN": -0.05, "HSE06": 0.02, "DD-PBE0": 0.02, "HISS": 0.09}, "imaginary_wavenumber_cm⁻¹": 179, "zero-point_change_eV": -0.04, "prefactor_THz": {"100 °C": 11.0, "250 °C": 9.5, "400 °C": 9.1}}], "rates": {"100 °C": {"prefactor_THz": 2.3, "log10_of_the_rate_per_second": {"r²SCAN": 4.2, "HSE06": 3.7, "DD-PBE0": 3.6, "HISS": 2.9, "HSE06, relaxed": 3.5}, "range_in_decades": 1.3}, "250 °C": {"prefactor_THz": 2.4, "log10_of_the_rate_per_second": {"r²SCAN": 6.5, "HSE06": 6.1, "DD-PBE0": 6.1, "HISS": 5.6, "HSE06, relaxed": 5.9}, "range_in_decades": 0.8}, "400 °C": {"prefactor_THz": 2.5, "log10_of_the_rate_per_second": {"r²SCAN": 7.7, "HSE06": 7.5, "DD-PBE0": 7.4, "HISS": 7.1, "HSE06, relaxed": 7.3}, "range_in_decades": 0.6}}, "notes": ["At the end, relaxing in HSE06 led to another structure, with a move of 0.7 Å, so that has no value.", "Its rates count the other saddles given too, while the barrier and the prefactor beside them are those of r²SCAN's highest alone. A height over it is from single points at both saddles, as the search left them, with spin tested only at a narrow gap. Relaxed HSE06 takes HSE06's."]}]}, {"charge": "0", "start": {"vacant_O_site_in_the_perfect_film": {"its_metals_(and_how_many_O_each_has)": "Sn at 1.96 Å (5 O), Zn at 2.05 Å (5 O), Sn at 2.05 Å (6 O)", "Bader_charge_e": -1.31, "electron's_potential_energy_over_the_mean_at_O_eV": -0.28}, "trapped_electrons": {"of_the_highest_filled_level": "Sn with 4 O has 14% (and gains 0.81 e), Sn with 5 O has 8% (and gains 0.40 e)", "closest_of_those_metals": "Sn–Sn at 3.00 Å, against 3.51 in the perfect film"}}, "search": "15 relaxations at neighbouring places, 24 NEBs and 25 saddles", "ionising": "It can give electrons to the conduction band. In r²SCAN the lowest such way found has its top 1.28 eV over the start. That is only an upper bound, and has no rate, since the band lies well over its true edge at this k-point.", "hops": [{"hop": "the vacancy moves", "saddles_on_the_way": 1, "film's_change": {"furthest_move": "O by 1.83 Å", "move_over_0.5_Å": "4 O and 2 Zn", "bonds_broken": "3 Sn–O and 2 Zn–O", "bonds_made": "1 Sn–O and 3 Zn–O"}, "saddle": {"its_unstable_mode_moves_most": "O", "moving_O's_metals": "Zn at 1.94 Å (4 O), Sn at 2.03 Å (5 O), Sn at 2.33 Å (5 O)", "atoms_within_3.5_Å_of_the_moving_O_xyz": "O 0.00 0.00 0.00; Zn -1.48 -0.80 -0.97; Sn 2.00 -0.24 0.19; Sn -0.41 0.10 2.29; O 1.75 1.71 -0.50; Sn 0.42 1.55 -2.11; O -1.57 0.78 -2.06; O 1.79 0.00 2.13; O -0.63 -2.57 -0.89; O 2.11 -2.27 0.18; O -0.12 2.04 2.49; Sn -1.90 -2.36 1.51; O -3.15 -1.41 -0.19", "imaginary_wavenumber_cm⁻¹": 150}, "end": {"trapped_electrons": {"of_the_highest_filled_level": "Sn with 3 O has 29% (and gains 1.01 e)"}, "metals_about_the_emptied_site": "Sn2Zn"}, "end_over_the_start_eV": {"r²SCAN": 0.6, "HSE06": 0.57, "DD-PBE0": 0.57, "HISS": 0.47, "HSE06, relaxed": 0.57}, "barrier_eV": {"r²SCAN": 0.85, "HSE06": 0.91, "DD-PBE0": 0.92, "HISS": 0.97, "HSE06, relaxed": 0.89}, "barrier's_range_across_methods": {"eV": 0.12, "percent_of_their_mean": 13}, "zero-point_change_eV": 0.02, "rates": {"100 °C": {"prefactor_THz": 1.0, "log10_of_the_rate_per_second": {"r²SCAN": 0.5, "HSE06": -0.3, "DD-PBE0": -0.5, "HISS": -1.1, "HSE06, relaxed": 0.0}, "range_in_decades": 1.6}, "250 °C": {"prefactor_THz": 1.1, "log10_of_the_rate_per_second": {"r²SCAN": 3.8, "HSE06": 3.3, "DD-PBE0": 3.1, "HISS": 2.7, "HSE06, relaxed": 3.5}, "range_in_decades": 1.1}, "400 °C": {"prefactor_THz": 1.2, "log10_of_the_rate_per_second": {"r²SCAN": 5.7, "HSE06": 5.3, "DD-PBE0": 5.1, "HISS": 4.8, "HSE06, relaxed": 5.4}, "range_in_decades": 0.9}}}], "notes": ["The search went on past any minimum in which its electrons stayed on the same two metals, or in the same lone pair of a Sn, Sb or Ge, and counted that as its own site."]}], "note_on_the_runs": "A run of rough relaxations has up to four, with the time of all and the steps of the longest.", "run_times": ["rough r²SCAN relaxations of a search, in our DFT code, 11 runs (154 atoms): 196 to 1,143 s each on 4 vCPUs (AMD EPYC, Intel Xeon).", "rough r²SCAN bands, with their saddles and descents, in our DFT code, 73 runs (154 atoms): 351 to 5,623 s each on 4 vCPUs (AMD EPYC, Intel Xeon).", "r²SCAN saddle search and single point, in our DFT code, 5 runs (154 atoms): 245 to 547 s each on 8 vCPUs (AMD EPYC, Intel Xeon).", "single points in HSE06, DD-PBE0, HISS, with the search for lower states, in our DFT code, 8 runs (154 atoms): 36 to 60 s each on one H100.", "HSE06 saddle search and single point, in our DFT code, 4 runs (154 atoms): 28 to 54 s each on one H100.", "r²SCAN relaxation and single point, in our DFT code, 4 runs (154 atoms): 244 to 474 s each on 8 vCPUs (AMD EPYC, Intel Xeon).", "HSE06 relaxation and single point, in our DFT code, 4 runs (154 atoms): 21 to 35 s each on one H100.", "the whole cell's rough r²SCAN force constants, by finite differences, in our DFT code, 8 runs (154 atoms): 138 to 171 s each on one H100.", "single points in r²SCAN, HSE06, DD-PBE0, HISS, with the search for lower states, in our DFT code, 3 runs (154 atoms): 38 to 45 s each on one H100."]}